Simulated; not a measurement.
{"formula": "BaAuSF", "space_group": "Cmme", "property": "infrared spectrum", "method": {"name": "r²SCAN, from the harmonic vibrations at Γ and the Born charges", "program": "dft", "known_error": "In our tests of r²SCAN on 200 measured infrared and Raman lines of 41 crystals, half of the frequencies were within 1.6% and nine in ten within 7%, soft ones worst, but no intensity was compared with a measurement."}, "notes": ["By symmetry, the optical modes are 2Ag + B1g + 3B2g + 3B3g, seen in Raman spectra alone; 4B1u + 3B2u + 4B3u, seen in infrared spectra alone; and Au, seen in neither.", "Only a few kinds of bond are examined in naming a mode's motion, so it may also stretch others.", "The lines are at their harmonic, transverse frequencies. Stability away from Γ wasn't calculated. Intensities are areas, averaged over directions and for a mole of the formula as it's written. A relative one has the largest as 100, and is null where symmetry forbids the line. Brackets give the direction of the field that is absorbed. Only the main shares of the kinetic energy are given.", "The values leave out spin–orbit coupling.", "The remaining notes are on the crystal's structure and ground state.", "In our tests on compounds of Rh, Ir, Pd, Pt or Au with oxygen or a halogen, the gap in r²SCAN was typically 30 to 50% narrower than HSE06's, which may itself be too wide.", "With spin–orbit coupling a gap in r²SCAN is usually too narrow, so it needn't be nearer the real one than the gap without."], "structure": {"cell": {"a": 6.247, "b": 6.217, "c": 9.185}, "sites": [["Ba", "4g", 0, 0.25, 0.3389], ["Au", "4e", 0.25, 0.25, 0], ["S", "4g", 0, 0.25, 0.8078], ["F", "4b", 0.25, 0, 0.5]], "relaxed_in": "r²SCAN", "starting_structure": "a guess, made by putting other elements into another crystal's structure, and relaxing or resizing it with learned potentials"}, "values": {"infrared_active_lines": 11, "strongest_line_cm-1": 242, "its_intensity_km_per_mol": 340, "total_intensity_km_per_mol": 927, "highest_polar_longitudinal_frequency_cm-1": 331, "lines": [{"frequency_cm-1": 41, "symmetry": "B2u (∥ b)", "relative_intensity": 0, "raman_active": false, "kinetic_energy": "Ba 49%, Au 45%"}, {"frequency_cm-1": 58, "symmetry": "B3u (∥ a)", "relative_intensity": 5, "raman_active": false, "kinetic_energy": "Ba 52%, Au 37%"}, {"frequency_cm-1": 60, "symmetry": "Au", "relative_intensity": null, "raman_active": false, "kinetic_energy": "Au 100%"}, {"frequency_cm-1": 72, "symmetry": "B1u (∥ c)", "relative_intensity": 0, "raman_active": false, "kinetic_energy": "Au 91%"}, {"frequency_cm-1": 72, "symmetry": "B3g", "relative_intensity": null, "raman_active": true, "kinetic_energy": "Ba 83%, S 16%"}, {"frequency_cm-1": 78, "symmetry": "B3u (∥ a)", "relative_intensity": 0, "raman_active": false, "kinetic_energy": "Au 92%"}, {"frequency_cm-1": 80, "symmetry": "B1u (∥ c)", "relative_intensity": 11, "raman_active": false, "kinetic_energy": "Ba 55%, Au 36%"}, {"frequency_cm-1": 83, "symmetry": "B2g", "relative_intensity": null, "raman_active": true, "kinetic_energy": "Ba 98%"}, {"frequency_cm-1": 132, "symmetry": "Ag", "relative_intensity": null, "raman_active": true, "kinetic_energy": "Ba 100%"}, {"frequency_cm-1": 138, "symmetry": "B3g", "relative_intensity": null, "raman_active": true, "kinetic_energy": "S 84%, Ba 16%"}, {"frequency_cm-1": 164, "symmetry": "B2u (∥ b)", "relative_intensity": 25, "raman_active": false, "kinetic_energy": "S 91%"}, {"frequency_cm-1": 198, "symmetry": "B2u (∥ b)", "relative_intensity": 46, "raman_active": false, "kinetic_energy": "F 87%"}, {"frequency_cm-1": 203, "symmetry": "B3u (∥ a)", "relative_intensity": 49, "raman_active": false, "kinetic_energy": "F 89%"}, {"frequency_cm-1": 205, "symmetry": "B1g", "relative_intensity": null, "raman_active": true, "kinetic_energy": "F 100%"}, {"frequency_cm-1": 242, "symmetry": "B1u (∥ c)", "relative_intensity": 100, "raman_active": false, "kinetic_energy": "F 75%"}, {"frequency_cm-1": 242, "symmetry": "B2g", "relative_intensity": null, "raman_active": true, "kinetic_energy": "F 95%"}, {"frequency_cm-1": 242, "symmetry": "B3g", "relative_intensity": null, "raman_active": true, "kinetic_energy": "F 99%"}, {"frequency_cm-1": 279, "symmetry": "B2g", "relative_intensity": null, "raman_active": true, "kinetic_energy": "S 97%", "motion": "stretches Au–S"}, {"frequency_cm-1": 290, "symmetry": "B3u (∥ a)", "relative_intensity": 35, "raman_active": false, "kinetic_energy": "S 80%, Au 19%", "motion": "stretches Au–S"}, {"frequency_cm-1": 322, "symmetry": "Ag", "relative_intensity": null, "raman_active": true, "kinetic_energy": "S 100%", "motion": "stretches Au–S"}, {"frequency_cm-1": 326, "symmetry": "B1u (∥ c)", "relative_intensity": 0, "raman_active": false, "kinetic_energy": "S 67%, F 17%", "motion": "stretches Au–S"}]}, "ground_state": {"method": "r²SCAN", "program": "dft", "energy_above_hull_meV_per_atom": 0, "magnetic_order": "none"}, "notes_on_the_results": {"notes": ["The Born charges, as means over directions and each element's atoms, are 2.93 for Ba, 0.47 for Au, −1.72 for S and −1.68 for F. A line's dipole needn't follow from the mean Born charges, since their principal values run from −0.46 to 1.35 for Au, from −2.06 to −1.35 for S and from −2.17 to −1.42 for F."]}, "run_times": {"this_property": ["r²SCAN DFPT Γ-point phonons, permittivity and Born charges with their ground state (8 atoms, 72 k-points, further k-points of its own for the field's response): 55 s on 16 vCPUs (AMD EPYC)."]}}